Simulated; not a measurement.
{"formula": "FrMgBr3", "space_group": "P6_3/mmc", "property": "orbital make-up of the electronic states", "method": {"name": "r²SCAN+rVV10, with Löwdin's projections of the states", "program": "our DFT code", "known_error": "In our tests on 61 crystals, our DFT code and VASP agreed within 0.05 eV on a centre and 1 point on a share nine times in ten, but another choice of orbitals often changes a share by 10 to 60% of itself, and typically moves a centre by 0.1 eV, or by 0.3 for an early metal's d and 0.7 for a metal's p."}, "notes": ["Our DFT code projects the states on free atoms' orbitals, made orthogonal by Löwdin's method, and our own script averages over energy, so counts and shares are approximate.", "A shell's centre is the mean energy of the middle 80% of its filled states, over all its element's atoms, and its marks are the means around their 10% and 90% points. Its count includes its share of the bonds, so a formally empty shell has one too.", "Energies are from the valence-band top, and states are counted down to −17 eV. A shell may have gaps between its marks, so its centre is a mean and needn't be a level. Weight in a distant band can pull a mark far out, and the centre too.", "The shares of the highest filled and the lowest empty state are means over any states that are degenerate with them. Those within 0.3 eV can differ, since a flatter band nearby can outweigh that state.", "These states are calculated without spin–orbit coupling, which would split Br 4p.", "The remaining notes are on the crystal's structure and ground state.", "Nearly all the compounds of Fr from which the hull is built are copies of like elements' compounds, so a missing competing phase is likelier than usual.", "The gap of a halide in r²SCAN+rVV10 is typically 25 to 35% too narrow, by our tests."], "caution": "Some of these results are doubtful; see the notes after them.", "structure": {"cell": {"a": 7.637, "c": 6.469}, "sites": [["Fr", "2c", "1/3", "2/3", 0.25], ["Mg", "2a", 0, 0, 0], ["Br", "6h", 0.8396, 0.6792, 0.25]], "relaxed_in": "r²SCAN+rVV10", "starting_structure": "a guess, made by putting other elements into another crystal's structure, with its cell estimated from like compounds, by learned potentials and a fit to DFT's volumes"}, "values": {"filled_shells": {"Br 4p": {"electrons_per_atom": 5.7, "centre_eV": -1.29, "lower_mark_eV": -2.8, "upper_mark_eV": -0.4}}, "shares_within_0.3_eV_of_the_valence_band_top_percent": {"Br 4p": 99, "the rest": 1}, "shares_within_0.3_eV_of_the_conduction_band_bottom_percent": {"Br 4p": 5, "the rest": 95}, "shares_of_the_highest_filled_state_percent": {"Br 4p": 100}, "shares_of_the_lowest_empty_state_percent": {"Br 4p": 3, "the rest": 97}}, "ground_state": {"method": "r²SCAN+rVV10", "program": "our DFT code", "energy_above_hull_meV_per_atom": 0, "magnetic_order": "none"}, "notes_on_the_results": {"notes": ["The rest of the states lies in shells that aren't named, such as most elements' outer s, or in no orbital, as between the atoms. At the conduction-band bottom it is so large that the named shells are a poor description. Most metals' empty p shells aren't projected on, so their neighbours' counts and shares take in part of that weight."]}, "run_times": {"this_property": ["Our DFT code, r²SCAN+rVV10 single point with density of states (10 atoms, 4×4×4 k-mesh, 9×9×9 k-mesh for the density of states): 18 s on 16 vCPUs (Intel Xeon)."]}}